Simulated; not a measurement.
{"material": "Im-3m Fe(110) on Pnma LaLuO₃(100)", "family": "metals on semiconductors and insulators", "design": {"substrate": "LaLuO3", "film": "Fe", "fit": 1}, "method": "One abrupt interface between two stoichiometric slabs in vacuum, at 0 K, with the film strained to the substrate. Indices are on the axes of each space group's standard setting. Each crystal was relaxed beforehand in r²SCAN+rVV10 in VASP. The learned potential PET-MAD ranked its faces and endings, and with D3 chose the arrangement, and but for magnetic metals and some other magnets set the film's thinning and inner displacements and each slab's far face, which DFT holds as they are. r²SCAN+rVV10 in our DFT code (PAW, 480 eV, dipole correction) relaxed up to 6 Å on each side of the interface, and the same atoms of each slab alone, for up to three pairs of endings. The values are those of the pair with the highest work of separation less the cost of its two cuts, which is the potential's less what the bare slabs gain in DFT. Band edges are those of the unstrained bulk crystals in HSE06, plus any spin–orbit shift from r²SCAN in VASP, lined up by the atoms' potentials in each slab's middle, and followed to the interface along any field there.", "check_against_measurements": {"summary": "The barriers were compared with published measurements on 249 pairs, whatever face was measured and with a pair's two barriers related by its measured gap, and were 0.45 eV off for electrons and 0.53 for holes (root mean square), with the largest misses on wide gaps. Their differences between two substrates under one metal beat predicting none, though for electrons only narrowly without the gaps of over 5 eV, but those between two metals on one substrate didn't: they were 0.44 eV off against 0.38, though 70% of those measured at 0.2 eV or more had the right sign. The works were compared with those of 62 pairs, mostly from liquid drops on ceramics or glass and then raised by 28% (the median by which the solid metals' calculated surface energies exceed their liquids' measured surface tensions), and were 0.76 J/m² too high on average, most of all on nitrides, SiC and diamond, and their differences were worse than predicting none (1.04 against 0.54 J/m²). The dipole is unchecked. Where two metals' barriers were calculated to differ by 0.65 eV or more, the measured difference was typically a third of that, so a ranking of metals is the calculation's, and may not hold in real contacts. The 25 electron barriers that were calculated at 0.6 eV or less, with 1.5 eV or more for holes, were 0.5 eV too low on average. About a fifth of the library was added after this comparison: most of its magnets, ordered alloys and semimetals, every crystal of over 24 atoms, and those with Pr, Nd or a noble gas. Eleven electron barriers with those metals, seven of them Cr's, were then 0.77 eV off, or 0.43 without Cr on BN, which was 2.2 eV too low. Three more were stopped unfinished.", "properties": {"electron barrier": {"bar": "missed, with an error in a change of substrate of 0.63 eV, against a bar of 0.40 and 1.31 for predicting no change", "least_change_taken_as_resolved": "0.65 eV"}, "hole barrier": {"bar": "missed, with an error in a change of substrate of 0.80 eV, against a bar of 0.40 and 1.71 for predicting no change", "least_change_taken_as_resolved": "0.8 eV"}}, "failed": {"a barrier's change between two metals on one substrate": "an error of 0.44 eV, against a bar of 0.40 and 0.38 for predicting no change", "work of separation": "an error in a change of 1.04 J/m², against a bar of 0.45 and 0.54 for predicting no change"}}, "known_limit": "Against measurements of liquid metals on crystals with a gap, this method's works of separation did worse than predicting no change. They are those of ideal, clean faces, and can be many times the measured ones, above all on diamond, SiC and nitrides. Where our DFT code holds a lanthanide's 4f shell in the core, it uses pslibrary's PAW files with an added f projector. That projector was set by agreement with VASP, so a repeat in VASP isn't wholly independent.", "warnings": ["The 4f electrons of Lu are held in the core, as for a trivalent atom, by pslibrary's PAW files with an added f projector that was set by agreement with VASP.", "Nothing tests how far the two crystals would react in time, or whether this interface could be grown. Other faces, endings or oxygen contents can give very different values."], "substrate": {"formula": "LaLuO3", "space_group": "Pnma", "lattice_lengths_A": [5.956, 8.295, 5.778], "face": "(100)", "cells_in_the_ending": 1, "outer_planes_before_relaxing": "O₂, LaLu₂O at 1.0 Å, LaO at 1.5 Å, O₂ at 2.3 Å", "on_the_relaxed_bare_face": "each element's outermost atom lies at a depth of 0.0 Å for O, 0.7 Å for La and 0.9 Å for Lu", "hse06_gap_eV": 6.56, "r2scan_rvv10_gap_without_spin_orbit_coupling_eV": 5.11, "spin_orbit_coupling_included": true, "bare_ionisation_energy_eV": 6.6, "bare_electron_affinity_eV": 0.04}, "film": {"formula": "Fe", "space_group": "Im-3m", "lattice_lengths_A": [2.855, 2.855, 2.855], "face": "(110)", "cells_in_the_ending": 1, "outer_planes_before_relaxing": "Fe, Fe at 2.0 Å", "note": "The lattice lengths are the unstrained crystal's, and the bare levels the strained film's.", "bare_work_function_eV": 4.84}, "fit": "8 cells of Fe(110) on 1 of LaLuO₃(100), with [001] along [001], in 47.9 Å² and 118 atoms; the film is strained by +2.7% and +1.2% in the plane and −2.1% along its normal", "values": {"electron_barrier_eV": 2.73, "hole_barrier_eV": 3.82, "work_of_separation_J_per_m2": 1.79, "shortest_distance_across_A": 2.13, "interface_dipole_eV": 2.07}, "standard_errors": {}, "definitions": {"electron_barrier_eV": "The substrate's conduction edge less the Fermi level.", "hole_barrier_eV": "The Fermi level less the substrate's valence edge.", "work_of_separation_J_per_m2": "The energy to part the interface into two relaxed slabs, with the film still strained.", "shortest_distance_across_A": "The shortest distance between an atom of the substrate and one of the film.", "interface_dipole_eV": "How far joining raises the film's levels against the substrate's, from where a common vacuum level puts them."}, "search": ["the learned potential PET-MAD, with D3's dispersion, relaxed 32 placings, and has a work of separation of 2.31 J/m² for this one", "LaLuO₃ ends, before relaxing and in one cell of its face, in O₂, LaLu₂O at 1.0 Å, LaO at 1.5 Å, O₂ at 2.3 Å", "the potential has no spin, and was given Cr in place of Fe", "in the search, ferromagnetic Fe kept its bulk's structure throughout"], "other_endings": [], "bonding": "shortest distance across 2.13 Å (Fe–O, the film's atom first); contacts within 1.17 times their covalent radii and 0.7 Å of both atoms' shortest: Fe–O 8.3 per nm² at 2.13–2.14 Å, Fe–La 6.3 per nm² at 3.01–3.61 Å, Fe–Lu 2.1 per nm² at 3.54 Å", "structure": {"cell_A": [[5.778, 0.0, 0.0], [0.0, 8.295, 0.0], [0.0, 0.0, 44.8]], "symbols": "O O La O Lu Lu O La O O O O La O Lu Lu O La O O O O La O Lu Lu O La O O O O La O Lu Lu O La O O O O La O Lu Lu O La O O O O La O Lu Lu O La O O O O La O Lu Lu O La O O Fe Fe Fe Fe Fe Fe Fe Fe Fe Fe Fe Fe Fe Fe Fe Fe Fe Fe Fe Fe Fe Fe Fe Fe Fe Fe Fe Fe Fe Fe Fe Fe Fe Fe Fe Fe Fe Fe Fe Fe Fe Fe Fe Fe Fe Fe Fe Fe", "substrate_atoms": 70, "positions_from_the_learned_potential_A": [[3.69, 4.01, 6.73], [3.69, 0.13, 6.73], [2.97, 6.22, 7.37], [0.62, 2.07, 7.28], [5.63, 0.1, 7.63], [5.63, 4.05, 7.63], [5.24, 6.22, 7.78], [2.86, 2.08, 7.73], [1.67, 4.7, 8.77], [1.67, 7.74, 8.77], [4.71, 3.67, 9.45], [4.71, 0.48, 9.45], [0.13, 6.22, 10.22], [2.21, 2.07, 10.24], [2.87, 0.0, 10.53], [2.87, 4.14, 10.53], [3.55, 6.22, 10.79], [5.71, 2.07, 10.89], [1.13, 4.66, 11.74], [1.13, 7.78, 11.74], [4.02, 3.64, 12.37], [4.02, 0.51, 12.37], [2.81, 6.22, 13.26], [0.67, 2.07, 13.26], [0.0, 0.0, 13.54], [0.0, 4.15, 13.54], [5.1, 6.22, 13.83], [2.97, 2.07, 13.83], [1.76, 4.66, 14.72], [1.76, 7.78, 14.72], [4.65, 3.64, 15.35], [4.65, 0.51, 15.35], [0.08, 6.22, 16.23], [2.22, 2.07, 16.24], [2.89, 0.0, 16.52], [2.89, 4.15, 16.52], [3.56, 6.22, 16.8], [5.7, 2.07, 16.81], [1.13, 4.66, 17.7], [1.13, 7.78, 17.7], [4.02, 3.64, 18.33], [4.02, 0.51, 18.33], [2.81, 6.22, 19.21], [0.67, 2.07, 19.22], [0.0, 0.0, 19.5], [0.0, 4.15, 19.5], [5.1, 6.22, 19.78], [2.97, 2.07, 19.79], [1.76, 4.66, 20.68], [1.76, 7.78, 20.68], [4.65, 3.65, 21.3], [4.65, 0.49, 21.31], [0.09, 6.22, 22.22], [2.29, 2.07, 22.31], [2.89, 8.26, 22.45], [2.89, 4.19, 22.46], [3.57, 6.22, 22.72], [5.72, 2.07, 22.7], [1.17, 4.67, 23.74], [1.16, 7.78, 23.73], [3.99, 3.77, 24.31], [3.99, 0.37, 24.31], [2.84, 6.22, 25.16], [0.52, 2.07, 24.95], [5.72, 8.27, 25.5], [5.72, 4.17, 25.5], [5.09, 6.22, 25.64], [2.81, 2.07, 25.35], [1.84, 4.67, 26.81], [1.83, 7.78, 26.8], [3.35, 6.24, 38.07], [1.9, 6.24, 36.09], [3.35, 6.24, 34.12], [1.9, 6.24, 32.14], [3.35, 6.24, 30.17], [1.9, 6.24, 28.19], [3.35, 2.09, 38.07], [1.9, 2.09, 36.09], [3.35, 2.09, 34.12], [1.9, 2.09, 32.14], [3.35, 2.09, 30.17], [1.9, 2.09, 28.19], [4.79, 0.01, 38.07], [3.35, 0.01, 36.09], [4.79, 0.01, 34.12], [3.35, 0.01, 32.14], [4.79, 0.01, 30.17], [3.35, 0.01, 28.19], [0.46, 6.24, 38.07], [4.79, 6.24, 36.09], [0.46, 6.24, 34.12], [4.79, 6.24, 32.14], [0.46, 6.24, 30.17], [4.79, 6.24, 28.19], [4.79, 4.16, 38.07], [3.35, 4.16, 36.09], [4.79, 4.16, 34.12], [3.35, 4.16, 32.14], [4.79, 4.16, 30.17], [3.35, 4.16, 28.19], [0.46, 2.09, 38.07], [4.79, 2.09, 36.09], [0.46, 2.09, 34.12], [4.79, 2.09, 32.14], [0.46, 2.09, 30.17], [4.79, 2.09, 28.19], [1.9, 0.01, 38.07], [0.46, 0.01, 36.09], [1.9, 0.01, 34.12], [0.46, 0.01, 32.14], [1.9, 0.01, 30.17], [0.46, 0.01, 28.19], [1.9, 4.16, 38.07], [0.46, 4.16, 36.09], [1.9, 4.16, 34.12], [0.46, 4.16, 32.14], [1.9, 4.16, 30.17], [0.46, 4.16, 28.19]], "relaxed_positions_A": [[3.69, 4.01, 6.73], [3.69, 0.13, 6.73], [2.97, 6.22, 7.37], [0.62, 2.07, 7.28], [5.63, 0.1, 7.63], [5.63, 4.05, 7.63], [5.24, 6.22, 7.78], [2.86, 2.08, 7.73], [1.67, 4.7, 8.77], [1.67, 7.74, 8.77], [4.71, 3.67, 9.45], [4.71, 0.48, 9.45], [0.13, 6.22, 10.22], [2.21, 2.07, 10.24], [2.87, 0.0, 10.53], [2.87, 4.14, 10.53], [3.55, 6.22, 10.79], [5.71, 2.07, 10.89], [1.13, 4.66, 11.74], [1.13, 7.78, 11.74], [4.02, 3.64, 12.37], [4.02, 0.51, 12.37], [2.81, 6.22, 13.26], [0.67, 2.07, 13.26], [0.0, 0.0, 13.54], [0.0, 4.15, 13.54], [5.1, 6.22, 13.83], [2.97, 2.07, 13.83], [1.76, 4.66, 14.72], [1.76, 7.78, 14.72], [4.65, 3.64, 15.35], [4.65, 0.51, 15.35], [0.08, 6.22, 16.23], [2.22, 2.07, 16.24], [2.89, 0.0, 16.52], [2.89, 4.15, 16.52], [3.56, 6.22, 16.8], [5.7, 2.07, 16.81], [1.13, 4.66, 17.7], [1.13, 7.78, 17.7], [4.02, 3.64, 18.33], [4.02, 0.51, 18.33], [2.81, 6.22, 19.21], [0.67, 2.07, 19.22], [0.0, 0.0, 19.5], [0.0, 4.15, 19.5], [5.1, 6.22, 19.78], [2.97, 2.07, 19.79], [1.76, 4.66, 20.68], [1.76, 7.78, 20.68], [4.65, 3.64, 21.29], [4.65, 0.51, 21.29], [0.06, 6.22, 22.28], [2.27, 2.07, 22.24], [2.9, 8.28, 22.44], [2.9, 4.16, 22.44], [3.53, 6.22, 22.68], [5.72, 2.07, 22.72], [1.18, 4.6, 23.67], [1.18, 7.84, 23.67], [4.02, 3.7, 24.28], [4.02, 0.45, 24.28], [2.88, 6.22, 25.13], [0.53, 2.07, 25.02], [5.78, 8.24, 25.43], [5.78, 4.2, 25.43], [5.17, 6.22, 25.2], [2.8, 2.07, 25.47], [1.88, 4.45, 26.64], [1.88, 7.99, 26.63], [3.37, 6.23, 38.1], [1.93, 6.23, 36.12], [3.37, 6.23, 34.15], [1.93, 6.23, 32.16], [3.37, 6.23, 30.16], [1.91, 6.23, 28.14], [3.37, 2.08, 38.1], [1.93, 2.08, 36.12], [3.37, 2.08, 34.15], [1.93, 2.08, 32.18], [3.39, 2.08, 30.2], [1.93, 2.08, 28.35], [4.82, 0.01, 38.1], [3.37, 0.01, 36.12], [4.82, 0.01, 34.15], [3.38, 0.01, 32.17], [4.8, -0.0, 30.16], [3.39, 0.0, 28.1], [0.48, 6.23, 38.1], [4.82, 6.23, 36.12], [0.48, 6.23, 34.15], [4.81, 6.23, 32.15], [0.48, 6.23, 30.16], [4.82, 6.23, 28.18], [4.82, 4.16, 38.1], [3.37, 4.16, 36.12], [4.82, 4.16, 34.15], [3.38, 4.16, 32.17], [4.8, 4.17, 30.16], [3.39, 4.16, 28.1], [0.48, 2.08, 38.1], [4.82, 2.08, 36.12], [0.48, 2.08, 34.15], [4.81, 2.08, 32.18], [0.46, 2.08, 30.21], [4.82, 2.08, 28.19], [1.93, 0.01, 38.1], [0.48, 0.01, 36.12], [1.93, 0.01, 34.15], [0.48, 0.01, 32.16], [1.94, 0.0, 30.18], [0.49, 0.02, 28.23], [1.93, 4.16, 38.1], [0.48, 4.16, 36.12], [1.93, 4.16, 34.15], [0.48, 4.16, 32.16], [1.94, 4.16, 30.18], [0.49, 4.15, 28.23]], "largest_force_eV_per_A": 0.041}, "run_times": ["structure search with the learned potential PET-MAD and D3 (118 atoms): 133 s on 16 vCPUs (Intel Xeon).", "r²SCAN+rVV10 potentials and edges of a bulk crystal in our DFT code (20 atoms): 13 s on 16 vCPUs (AMD EPYC).", "HSE06 band edges of a bulk crystal in our DFT code (20 atoms): 108 s on 60 vCPUs (AMD EPYC).", "r²SCAN+rVV10 relaxation of a slab in our DFT code, 3 runs (70 to 118 atoms): 197 to 5,602 s each on 16 vCPUs (AMD EPYC, Intel Xeon).", "r²SCAN+rVV10 single point of a slab in our DFT code (118 atoms): 1,470 s on 60 vCPUs (Intel Xeon).", "r²SCAN+rVV10 single point of a slab in our DFT code (70 atoms): 182 s on 16 vCPUs (AMD EPYC).", "r²SCAN+rVV10 relaxation of a slab in our DFT code (48 atoms): 66 s on 16 vCPUs (AMD EPYC).", "r²SCAN+rVV10 single point of a slab in our DFT code (48 atoms): 56 s on 16 vCPUs (AMD EPYC)."]}